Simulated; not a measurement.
{"series": "Diffusion of C in place of Si, with one Si vacancy, along interfaces of MoSi2 (C11b)", "what_changes": "the liner or cap", "about": "These values are gathered from the members' own records, and the series may have further members that aren't given here. A pair of members is compared in the methods that have both. The methods disagree on it if two put it in opposite orders, each by more than any stated margin, and it's otherwise too close to tell if one is within that margin. Signs are counted likewise. A percentage is null where the mean size is within the margin. Agreement between methods doesn't show that they're right.", "quantities": [{"quantity": "migration barrier in the easiest direction, in eV", "methods_and_checks": ["r²SCAN forms and saddles in the DFT code, from a learned potential's search, with the other methods as single points on those structures, scaled to their own lattices. They're at 0 K, with one defect in a small periodic cell. Each migration barrier counts from the lowest state in its own cell, so an interface that binds the mover can have a higher one than the crystal and still carry more. A migration barrier leaves out the cost of forming the defect. Antisites weren't sought beside a guest, while one of the host's own defects stands for any small group that was found with that atom less or more. Guests weren't tried inside the liner or cap. This sort missed its lab check, of activation energies along wires' interfaces. Differences between liners or caps were off by 0.39 eV, or 128% of their measured size. Real liners and caps are often amorphous, and ours are crystals."], "members": [{"member": "coincidence interface of tetragonal MoSi2(110) with N-terminated TiN(111)", "r²SCAN": 2.72, "PBEsol": 2.46, "RPBE": 2.33}, {"member": "coincidence interface of tetragonal MoSi2(110) with O-terminated α-quartz SiO2(0001)", "note": "The clean interface already has Mo on a site of the crystal's Si (1.3 Å from the plane). Sites here are named by their atoms in the clean cell. So a guest or vacancy in such an atom's place is really on the other sublattice, and its binding includes that antisite's removal, while the other element in its place restores the crystal's order.", "r²SCAN": 2.89, "PBEsol": 2.81, "RPBE": 2.48}, {"member": "coincidence interface of tetragonal MoSi2(110) with Si-terminated 3C-SiC(111)", "r²SCAN": 1.64, "PBEsol": 2.01, "RPBE": 1.58}, {"member": "coincidence interface of tetragonal MoSi2(110) with Ta-terminated WC-type TaN(0001)", "r²SCAN": 2.48, "PBEsol": 2.51, "RPBE": 2.3}, {"member": "coincidence interface of tetragonal MoSi2(110) with Ti-terminated TiN(111)", "note": "For C in place of Si, with one Si vacancy, at the interface: its route along [-111] passes a form with an atom on another element's site, and such routes weren't sought systematically.", "r²SCAN": 2.29, "PBEsol": 2.38, "RPBE": 2.1}, {"member": "coincidence interface of tetragonal MoSi2(110) with β-Si3N4(0001)", "note": "For C in place of Si, with one Si vacancy, at the interface: the final single point at its highest point along [-111] is magnetic, which lowers it by 0.05 eV in r²SCAN, and it wasn't relaxed in that state. For C in place of Si, with one Si vacancy, at the interface: its highest hop along [-111] moves 3 atoms at once, by 6.0 Å in all, in a cell only 7.8 Å wide, so its barrier may depend on that width.", "r²SCAN": 2.43, "PBEsol": 2.29, "RPBE": 2.28}], "agreement": {"margin": 0.05, "all methods": {"on_each_member's_sign": {"agree": 6, "disagree": 0}, "on_each_pair's_order": {"agree": 11, "disagree": 1, "too_close_to_tell": 3}}, "PBEsol against r²SCAN": {"on_each_member's_sign": {"agree": 6, "disagree": 0}, "on_each_pair's_order": {"agree": 12, "disagree": 1, "too_close_to_tell": 2}, "mean_difference": 0.00167, "mean_absolute_difference_as_percent_of_the_mean_size": 6.7, "mean_absolute_difference_in_changes_between_members_as_percent_of_their_mean_size": 52.0}, "RPBE against r²SCAN": {"on_each_member's_sign": {"agree": 6, "disagree": 0}, "on_each_pair's_order": {"agree": 12, "disagree": 0, "too_close_to_tell": 3}, "mean_difference": -0.23, "mean_absolute_difference_as_percent_of_the_mean_size": 9.6, "mean_absolute_difference_in_changes_between_members_as_percent_of_their_mean_size": 32.7}}}, {"quantity": "segregation energy of the lowest state, in eV (negative where it's bound)", "methods_and_checks": ["r²SCAN forms and saddles in the DFT code, from a learned potential's search, with the other methods as single points on those structures, scaled to their own lattices. They're at 0 K, with one defect in a small periodic cell. Each migration barrier counts from the lowest state in its own cell, so an interface that binds the mover can have a higher one than the crystal and still carry more. A migration barrier leaves out the cost of forming the defect. Antisites weren't sought beside a guest, while one of the host's own defects stands for any small group that was found with that atom less or more. Guests weren't tried inside the liner or cap. This sort missed its lab check, of activation energies along wires' interfaces. Differences between liners or caps were off by 0.39 eV, or 128% of their measured size. Real liners and caps are often amorphous, and ours are crystals. The perfect crystal's energy, from which a segregation energy counts, is corrected to a cell of 432 sites, by a method's own change there, or else by that of r²SCAN (or RPBE, for RPBE+D4). In MoSi2 and WSi2 a defect's energy can converge slowly with the cell's size. So a weak binding's sign may differ at a lower coverage. "], "members": [{"member": "coincidence interface of tetragonal MoSi2(110) with N-terminated TiN(111)", "r²SCAN": -2.27, "PBEsol": -1.57, "RPBE": -2.01}, {"member": "coincidence interface of tetragonal MoSi2(110) with O-terminated α-quartz SiO2(0001)", "note": "The clean interface already has Mo on a site of the crystal's Si (1.3 Å from the plane). Sites here are named by their atoms in the clean cell. So a guest or vacancy in such an atom's place is really on the other sublattice, and its binding includes that antisite's removal, while the other element in its place restores the crystal's order.", "r²SCAN": -1.94, "PBEsol": -1.86, "RPBE": -1.76}, {"member": "coincidence interface of tetragonal MoSi2(110) with Si-terminated 3C-SiC(111)", "r²SCAN": -1.52, "PBEsol": -1.23, "RPBE": -1.22}, {"member": "coincidence interface of tetragonal MoSi2(110) with Ta-terminated WC-type TaN(0001)", "r²SCAN": -2.84, "PBEsol": -2.73, "RPBE": -2.59}, {"member": "coincidence interface of tetragonal MoSi2(110) with Ti-terminated TiN(111)", "note": "For C in place of Si, with one Si vacancy, at the interface: its route along [-111] passes a form with an atom on another element's site, and such routes weren't sought systematically.", "r²SCAN": -2.08, "PBEsol": -1.98, "RPBE": -1.87}, {"member": "coincidence interface of tetragonal MoSi2(110) with β-Si3N4(0001)", "note": "For C in place of Si, with one Si vacancy, at the interface: the final single point at its highest point along [-111] is magnetic, which lowers it by 0.05 eV in r²SCAN, and it wasn't relaxed in that state. For C in place of Si, with one Si vacancy, at the interface: its highest hop along [-111] moves 3 atoms at once, by 6.0 Å in all, in a cell only 7.8 Å wide, so its barrier may depend on that width.", "r²SCAN": -1.95, "PBEsol": -1.35, "RPBE": -1.67}], "agreement": {"margin": 0.05, "all methods": {"on_each_member's_sign": {"agree": 6, "disagree": 0}, "on_each_pair's_order": {"agree": 12, "disagree": 2, "too_close_to_tell": 1}}, "PBEsol against r²SCAN": {"on_each_member's_sign": {"agree": 6, "disagree": 0}, "on_each_pair's_order": {"agree": 12, "disagree": 2, "too_close_to_tell": 1}, "mean_difference": 0.313, "mean_absolute_difference_as_percent_of_the_mean_size": 14.9, "mean_absolute_difference_in_changes_between_members_as_percent_of_their_mean_size": 61.9}, "RPBE against r²SCAN": {"on_each_member's_sign": {"agree": 6, "disagree": 0}, "on_each_pair's_order": {"agree": 14, "disagree": 0, "too_close_to_tell": 1}, "mean_difference": 0.247, "mean_absolute_difference_as_percent_of_the_mean_size": 11.7, "mean_absolute_difference_in_changes_between_members_as_percent_of_their_mean_size": 10.6}}}, {"quantity": "migration barrier in the easiest direction less the perfect crystal's, in eV", "methods_and_checks": ["r²SCAN forms and saddles in the DFT code, from a learned potential's search, with the other methods as single points on those structures, scaled to their own lattices. They're at 0 K, with one defect in a small periodic cell. Each migration barrier counts from the lowest state in its own cell, so an interface that binds the mover can have a higher one than the crystal and still carry more. A migration barrier leaves out the cost of forming the defect. Antisites weren't sought beside a guest, while one of the host's own defects stands for any small group that was found with that atom less or more. Guests weren't tried inside the liner or cap. This sort missed its lab check, of activation energies along wires' interfaces. Differences between liners or caps were off by 0.39 eV, or 128% of their measured size. Real liners and caps are often amorphous, and ours are crystals."], "members": [{"member": "coincidence interface of tetragonal MoSi2(110) with N-terminated TiN(111)", "r²SCAN": 1.46, "PBEsol": 0.91, "RPBE": 0.96}, {"member": "coincidence interface of tetragonal MoSi2(110) with O-terminated α-quartz SiO2(0001)", "note": "The clean interface already has Mo on a site of the crystal's Si (1.3 Å from the plane). Sites here are named by their atoms in the clean cell. So a guest or vacancy in such an atom's place is really on the other sublattice, and its binding includes that antisite's removal, while the other element in its place restores the crystal's order.", "r²SCAN": 1.63, "PBEsol": 1.26, "RPBE": 1.12}, {"member": "coincidence interface of tetragonal MoSi2(110) with Si-terminated 3C-SiC(111)", "r²SCAN": 0.38, "PBEsol": 0.46, "RPBE": 0.21}, {"member": "coincidence interface of tetragonal MoSi2(110) with Ta-terminated WC-type TaN(0001)", "r²SCAN": 1.22, "PBEsol": 0.97, "RPBE": 0.94}, {"member": "coincidence interface of tetragonal MoSi2(110) with Ti-terminated TiN(111)", "note": "For C in place of Si, with one Si vacancy, at the interface: its route along [-111] passes a form with an atom on another element's site, and such routes weren't sought systematically.", "r²SCAN": 1.03, "PBEsol": 0.83, "RPBE": 0.73}, {"member": "coincidence interface of tetragonal MoSi2(110) with β-Si3N4(0001)", "note": "For C in place of Si, with one Si vacancy, at the interface: the final single point at its highest point along [-111] is magnetic, which lowers it by 0.05 eV in r²SCAN, and it wasn't relaxed in that state. For C in place of Si, with one Si vacancy, at the interface: its highest hop along [-111] moves 3 atoms at once, by 6.0 Å in all, in a cell only 7.8 Å wide, so its barrier may depend on that width.", "r²SCAN": 1.17, "PBEsol": 0.74, "RPBE": 0.91}], "agreement": {"margin": 0.05, "all methods": {"on_each_member's_sign": {"agree": 6, "disagree": 0}, "on_each_pair's_order": {"agree": 11, "disagree": 2, "too_close_to_tell": 2}}, "PBEsol against r²SCAN": {"on_each_member's_sign": {"agree": 6, "disagree": 0}, "on_each_pair's_order": {"agree": 12, "disagree": 2, "too_close_to_tell": 1}, "mean_difference": -0.287, "mean_absolute_difference_as_percent_of_the_mean_size": 27.3, "mean_absolute_difference_in_changes_between_members_as_percent_of_their_mean_size": 52.2}, "RPBE against r²SCAN": {"on_each_member's_sign": {"agree": 6, "disagree": 0}, "on_each_pair's_order": {"agree": 12, "disagree": 0, "too_close_to_tell": 3}, "mean_difference": -0.337, "mean_absolute_difference_as_percent_of_the_mean_size": 29.3, "mean_absolute_difference_in_changes_between_members_as_percent_of_their_mean_size": 32.1}}}, {"quantity": "activation energy of that mover's dilute flux in the easiest direction less the perfect crystal's, in eV (with the segregation energy counted)", "methods_and_checks": ["r²SCAN forms and saddles in the DFT code, from a learned potential's search, with the other methods as single points on those structures, scaled to their own lattices. They're at 0 K, with one defect in a small periodic cell. Each migration barrier counts from the lowest state in its own cell, so an interface that binds the mover can have a higher one than the crystal and still carry more. A migration barrier leaves out the cost of forming the defect. Antisites weren't sought beside a guest, while one of the host's own defects stands for any small group that was found with that atom less or more. Guests weren't tried inside the liner or cap. This sort missed its lab check, of activation energies along wires' interfaces. Differences between liners or caps were off by 0.39 eV, or 128% of their measured size. Real liners and caps are often amorphous, and ours are crystals. The perfect crystal's energy, from which a segregation energy counts, is corrected to a cell of 432 sites, by a method's own change there, or else by that of r²SCAN (or RPBE, for RPBE+D4). In MoSi2 and WSi2 a defect's energy can converge slowly with the cell's size. So a weak binding's sign may differ at a lower coverage. "], "members": [{"member": "coincidence interface of tetragonal MoSi2(110) with N-terminated TiN(111)", "r²SCAN": -0.81, "PBEsol": -0.66, "RPBE": -1.04}, {"member": "coincidence interface of tetragonal MoSi2(110) with O-terminated α-quartz SiO2(0001)", "note": "The clean interface already has Mo on a site of the crystal's Si (1.3 Å from the plane). Sites here are named by their atoms in the clean cell. So a guest or vacancy in such an atom's place is really on the other sublattice, and its binding includes that antisite's removal, while the other element in its place restores the crystal's order.", "r²SCAN": -0.31, "PBEsol": -0.59, "RPBE": -0.64}, {"member": "coincidence interface of tetragonal MoSi2(110) with Si-terminated 3C-SiC(111)", "r²SCAN": -1.14, "PBEsol": -0.76, "RPBE": -1.01}, {"member": "coincidence interface of tetragonal MoSi2(110) with Ta-terminated WC-type TaN(0001)", "r²SCAN": -1.62, "PBEsol": -1.76, "RPBE": -1.65}, {"member": "coincidence interface of tetragonal MoSi2(110) with Ti-terminated TiN(111)", "note": "For C in place of Si, with one Si vacancy, at the interface: its route along [-111] passes a form with an atom on another element's site, and such routes weren't sought systematically.", "r²SCAN": -1.05, "PBEsol": -1.15, "RPBE": -1.13}, {"member": "coincidence interface of tetragonal MoSi2(110) with β-Si3N4(0001)", "note": "For C in place of Si, with one Si vacancy, at the interface: the final single point at its highest point along [-111] is magnetic, which lowers it by 0.05 eV in r²SCAN, and it wasn't relaxed in that state. For C in place of Si, with one Si vacancy, at the interface: its highest hop along [-111] moves 3 atoms at once, by 6.0 Å in all, in a cell only 7.8 Å wide, so its barrier may depend on that width.", "r²SCAN": -0.78, "PBEsol": -0.62, "RPBE": -0.75}], "agreement": {"margin": 0.05, "all methods": {"on_each_member's_sign": {"agree": 6, "disagree": 0}, "on_each_pair's_order": {"agree": 11, "disagree": 1, "too_close_to_tell": 3}}, "PBEsol against r²SCAN": {"on_each_member's_sign": {"agree": 6, "disagree": 0}, "on_each_pair's_order": {"agree": 12, "disagree": 1, "too_close_to_tell": 2}, "mean_difference": 0.0283, "mean_absolute_difference_as_percent_of_the_mean_size": 21.2, "mean_absolute_difference_in_changes_between_members_as_percent_of_their_mean_size": 56.5}, "RPBE against r²SCAN": {"on_each_member's_sign": {"agree": 6, "disagree": 0}, "on_each_pair's_order": {"agree": 12, "disagree": 1, "too_close_to_tell": 2}, "mean_difference": -0.085, "mean_absolute_difference_as_percent_of_the_mean_size": 14.5, "mean_absolute_difference_in_changes_between_members_as_percent_of_their_mean_size": 39.8}}}]}